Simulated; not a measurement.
{"property": "binding of a point defect to a dislocation", "host": "Al", "host_structure": "fcc", "dislocation": "1/2⟨110⟩ 60° dislocation", "burgers_vector": "1/2⟨110⟩, 2.84 Å long", "line": "⟨110⟩", "glide_plane": "{111}", "defect": "Al vacancy", "series": ["Substitutes for Al, and its vacancy, at the 1/2⟨110⟩ 60° dislocation in Al, by defect", "Al vacancy at the dislocations of Al, by dislocation", "A vacancy at the 1/2⟨110⟩ 60° dislocation in fcc elements, by host"], "definition": "The defect's energy in the perfect crystal less that at its best place found at the core, each over the same cell without it, so that a positive value means attraction. The defect is defined by the atoms added and removed, and may take any shape.", "cell": "A periodic cell of 630 atoms, 8.5 Å long along the line, has two straight dislocations of opposite sign. Each lies 24 Å from the nearest other, and the cell was strained to cancel its mean normal stresses across the line, which leaves shear stresses of up to 0.4 GPa. Like dislocations repeat every 43 Å on a glide plane, which makes a split or spread core narrower than a lone one. One dislocation takes the defect.", "method": "Plane-wave PAW DFT in our DFT code, at 0 K, with no vibrations or spin–orbit coupling. Every run has a cutoff of 330 eV (the middle of its fade, and below the program's default for many elements) and Gaussian smearing of 0.25 eV. PBEsol relaxed the structures, at its own lattice. The values in r²SCAN and RPBE are single points on those, scaled to each one's own volume. Each supercell's energy follows our DFT code's search for lower electronic states, magnetic ones included. The reference is a perfect supercell of 243 atoms with the same length along the line. Forces are under 0.02 eV/Å, with the atoms over 11 Å across the line from the defect held, on a 1×1×2 k-mesh that is shifted by a quarter step. Half-shifted meshes of 2×2×7 and 3×3×7 in the two cells, run from the same moments with no new search, change PBEsol's binding by +0.07 eV, which is added to each method's value. They also decide between places within 0.08 eV.", "search": "At the core the learned potential PET-MAD made 39 relaxations, from unlike sites and from random leaps. DFT relaxed 4 structures: the lowest of those and some sites picked for their strain or bonding. The perfect crystal was searched likewise, with 1 in DFT.", "known_errors": "This kind of calculation narrowly missed its check against measurements. r²SCAN gave 9 of 13 bindings within a factor of 1.5 (median error 18%), while H in Al, N in Fe, O in Ta and Ag in Al were 36 to 70% too weak. Differences between like cases had 13 of 16 signs right, but a median error of 53%, where 50% was allowed. That covers only the hosts Al, Fe, Ni, Cu, Ag, Ta and W. In a test with embedded-atom potentials, this cell bound a vacancy 15% more strongly in Al and 26% more strongly in Cu than a cell over twice as wide. In 5 DFT repeats, a line at least half as long again changed the binding by 0.015 eV (3%) on average. In 11 random cases, a search twice as wide and from another seed changed none by over 0.03 eV (3%). On nine bindings in Al, Cu, Mo and W, eight of them in smaller cells, r²SCAN in VASP differed by 0.012 eV (2%) on average, and by at most 0.035 eV (9%). On 27 in Al, Nb and Ta it differed by 0.029 eV (4%) on average, and most for Fe, whose moments differed too: by 0.12 eV (14%) in Ta, and by 0.23 eV in Nb, where our DFT code found no binding. In 58 tests of r²SCAN, PBEsol and RPBE on small cells, these settings gave forces within 0.5% of those at 600 eV with the default cores.", "binding_energy_eV": {"PBEsol": 0.22, "r²SCAN": 0.21, "RPBE": 0.19}, "agreement": "All find attraction. They span 0.03 eV, or 15% of their mean size.", "by_place": {"about": "PBEsol's binding at each unlike place that it relaxed, on the relaxations' mesh, plus the finer meshes' change of the best place's binding. So the other rows can be 0.1 eV off.", "columns": ["x from the core's middle (Å)", "y", "the clean site's volume (% over the crystal's)", "nearest atoms", "binding (eV)"], "rows": [[-2.6, -1.0, -2.3, "11 Al at 2.56–2.88 Å from the defect's middle", 0.22], [-0.3, -1.0, -1.8, "11 Al at 2.50–2.93 Å from the defect's middle", 0.19], [2.0, -1.0, -1.1, "12 Al at 2.40–3.14 Å from the defect's middle", 0.17], [6.2, -12.6, -0.1, "12 Al at 2.75–2.82 Å from the defect's middle", 0.02, "between the dislocations"]]}, "structures_in_PBEsol": {"about": "Of the main states. Atoms are given in Å from the middle of the defect, with z along the line, and at the core y normal to {111}. The crystal's nearest neighbours are 2.84 Å apart.", "clean_core": {"atoms_unlike_the_crystal's_by_common_neighbour_analysis_in_2.84_ang_of_line": {"hcp": 4, "other": 4}}, "at_the_core": {"ang_from_the_core's_middle": 2.8, "side": "the extra half-plane's (compressed)", "clean_site's_Voronoi_volume_percent_over_the_crystal's": -2.3, "nearest_atoms": "11 Al at 2.56–2.88 Å from the defect's middle", "ang_off_its_site": 0.0, "host_atoms_that_moved_over_0.3_bonds": 0, "moment_added_to_the_cell_muB": 0.0, "atoms": ["Al 0.07 2.22 -1.27", "Al -2.19 0.13 -1.34", "Al 2.19 0.04 1.35", "Al 2.21 0.03 -1.41", "Al -2.21 0.11 1.40", "Al 0.73 -2.30 1.29", "Al 0.08 2.30 1.51", "Al -1.60 -2.24 -0.06", "Al 0.01 -0.04 -2.86", "Al 0.00 -0.03 2.87", "Al 0.74 -2.34 -1.51", "Al -2.59 2.49 0.11", "Al 2.78 2.38 0.12", "Al 3.11 -2.33 -0.16", "Al -1.63 -2.29 2.77", "Al -1.63 -2.29 -2.90"]}, "in_the_perfect_crystal": {"nearest_atoms": "12 Al at 2.78–2.82 Å from the defect's middle", "ang_off_its_site": 0.0, "host_atoms_that_moved_over_0.3_bonds": 0, "moment_added_to_the_cell_muB": 0.0, "atoms": ["Al -0.80 2.27 -1.40", "Al 0.80 -2.27 1.40", "Al -0.80 2.27 1.40", "Al 0.80 -2.27 -1.40", "Al -2.41 0.00 1.40", "Al 2.41 0.00 -1.40", "Al 2.41 0.00 1.40", "Al -2.41 0.00 -1.40", "Al 1.61 2.28 0.00", "Al -1.61 -2.28 0.00", "Al 0.00 0.00 -2.82", "Al 0.00 0.00 2.82", "Al 3.28 -2.31 0.00", "Al -3.28 2.31 0.00", "Al 1.64 2.32 -2.84", "Al -1.64 -2.32 2.84", "Al 1.64 2.32 2.84", "Al -1.64 -2.32 -2.84"]}}, "run_times": ["PBEsol relaxation of the host alone in the dipole's cell, with a search for lower electronic states, in our DFT code (630 atoms): 513 s on 32 vCPUs (AMD EPYC).", "a search of a defect's sites and shapes, with the learned potential PET-MAD, 2 runs (243 to 630 atoms): 72 to 330 s each on 16 vCPUs (AMD EPYC).", "PBEsol relaxation of the defect in the dipole's cell, with a search for lower electronic states, in our DFT code, 4 runs (629 atoms): 727 to 920 s each on 32 vCPUs (AMD EPYC, Intel Xeon).", "PBEsol single point of the host alone in the dipole's cell, on a finer mesh, in our DFT code (630 atoms): 22 s on one H100.", "PBEsol single point of the defect in the dipole's cell, on a finer mesh, in our DFT code, 3 runs (629 atoms): 21 to 26 s each on one H200.", "r²SCAN single point of the defect in the dipole's cell, with a search for lower electronic states, in our DFT code (629 atoms): 787 s on 32 vCPUs (AMD EPYC).", "r²SCAN single point of the host alone in the dipole's cell, with a search for lower electronic states, in our DFT code (630 atoms): 591 s on 32 vCPUs (AMD EPYC).", "RPBE single point of the defect in the dipole's cell, with a search for lower electronic states, in our DFT code (629 atoms): 639 s on 32 vCPUs (AMD EPYC).", "RPBE single point of the host alone in the dipole's cell, with a search for lower electronic states, in our DFT code (630 atoms): 409 s on 32 vCPUs (AMD EPYC).", "PBEsol relaxation of the host alone in the perfect supercell, with a search for lower electronic states, in our DFT code (243 atoms): 136 s on 8 vCPUs (AMD EPYC).", "PBEsol relaxation of the defect in the perfect supercell, with a search for lower electronic states, in our DFT code (242 atoms): 155 s on 8 vCPUs (AMD EPYC).", "PBEsol single point of the host alone in the perfect supercell, on a finer mesh, in our DFT code (243 atoms): 67 s on 32 vCPUs (AMD EPYC).", "PBEsol single point of the defect in the perfect supercell, on a finer mesh, in our DFT code (242 atoms): 113 s on 32 vCPUs (AMD EPYC).", "r²SCAN single point of the defect in the perfect supercell, with a search for lower electronic states, in our DFT code (242 atoms): 172 s on 8 vCPUs (AMD EPYC).", "r²SCAN single point of the host alone in the perfect supercell, with a search for lower electronic states, in our DFT code (243 atoms): 176 s on 8 vCPUs (AMD EPYC).", "RPBE single point of the defect in the perfect supercell, with a search for lower electronic states, in our DFT code (242 atoms): 150 s on 8 vCPUs (AMD EPYC).", "RPBE single point of the host alone in the perfect supercell, with a search for lower electronic states, in our DFT code (243 atoms): 156 s on 8 vCPUs (AMD EPYC)."]}